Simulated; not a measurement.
{"material": "amorphous Si₉₃Ta₇ oxide", "family": "silicate, aluminate and oxynitride glasses", "design": {"Al": 0, "Mg": 0, "Sr": 0, "La": 0, "Y": 0, "Sc": 0, "Ta": 7, "Ti": 0, "nitrogen": 0}, "nominal_atomic_percent": {"Si": 30.64, "Ta": 2.31, "O": 67.05}, "method": "One small cell of this glass, which a learned potential quenched from the melt. r²SCAN in the DFT code relaxed the atoms without spin, in a cell whose volume the potential had set, and HSE06 was run on the result. A gap lies between a cell's highest filled and lowest empty levels at Γ, so tail and defect states count. The formation energy is from the elements' crystals and O₂ and N₂ molecules, with no correction. The quench is many orders of magnitude faster than any real melt's, and the glass has no hydrogen or pores, so a deposited film may be denser or lighter. This composition may crystallise or unmix when it is really melted.", "check_against_measurements": "None of these values has been checked against measurements.", "atoms_in_the_cell": {"O": 53, "Si": 24, "Ta": 2}, "shows_crystalline_order": false, "formation_energy_ev_per_atom": -2.928, "r2scan_gap_ev": 4.761, "hse06_gap_ev": 5.984, "relaxation": {"converged": true, "steps": 6, "energy_change_ev": -0.116, "largest_force_left_ev_per_angstrom": 0.039}, "structure_from_the_learned_potential": {"cubic_cell_side_angstrom": 10.649, "positions_angstrom": {"O": [[3.897, 0.748, 3.569], [2.457, 7.479, 2.54], [1.139, 7.059, 0.185], [6.591, 2.338, 8.786], [6.643, 9.243, 0.083], [3.373, 1.502, 0.97], [2.129, 10.621, 8.218], [2.278, 10.339, 5.454], [6.337, 8.729, 6.915], [1.903, 10.051, 2.841], [7.424, 3.883, 0.106], [9.446, 7.307, 6.215], [9.513, 1.203, 4.386], [4.795, 2.86, 7.029], [4.272, 5.269, 2.67], [5.604, 6.161, 6.999], [1.412, 1.716, 3.906], [9.481, 5.609, 10.497], [9.54, 5.565, 4.388], [4.417, 1.002, 9.045], [8.817, 2.461, 6.532], [3.41, 3.721, 4.821], [2.43, 1.964, 6.506], [4.644, 7.525, 0.898], [7.214, 6.556, 5.108], [5.768, 4.551, 4.713], [8.886, 4.95, 7.459], [8.614, 8.154, 3.804], [10.508, 0.819, 1.984], [0.128, 8.672, 1.819], [7.818, 7.116, 8.283], [7.751, 1.124, 0.156], [8.362, 10.505, 6.467], [2.738, 4.335, 7.42], [1.216, 4.922, 9.545], [5.885, 0.584, 6.848], [2.006, 2.524, 9.351], [7.04, 6.548, 0.394], [0.132, 0.64, 6.674], [5.449, 7.586, 9.157], [0.355, 5.922, 2.352], [5.648, 0.552, 1.577], [6.021, 8.138, 2.905], [4.56, 6.924, 4.701], [10.459, 6.899, 8.522], [8.444, 5.134, 2.137], [9.097, 2.779, 9.136], [4.98, 2.847, 2.737], [10.257, 3.374, 2.947], [1.491, 10.388, 0.209], [6.697, 9.935, 4.623], [0.343, 3.46, 7.525], [7.839, 10.02, 2.228]], "Si": [[5.737, 6.034, 5.387], [0.241, 6.143, 9.881], [9.845, 4.946, 2.935], [6.292, 7.399, 7.817], [9.167, 6.553, 7.617], [5.418, 1.673, 7.929], [10.549, 1.81, 3.29], [1.017, 7.29, 1.782], [5.985, 7.743, 0.022], [0.792, 10.159, 1.669], [9.375, 1.027, 5.997], [3.377, 3.248, 6.381], [6.991, 10.572, 0.97], [6.811, 10.091, 6.219], [4.457, 1.417, 2.189], [7.285, 9.036, 3.399], [1.59, 3.833, 8.452], [7.702, 2.501, 9.928], [8.06, 5.308, 0.58], [2.385, 0.398, 3.988], [9.4, 3.432, 7.671], [4.581, 4.053, 3.721], [8.738, 6.897, 4.82], [1.737, 0.529, 6.756]], "Ta": [[2.689, 0.899, 9.871], [4.313, 7.144, 2.754]]}}, "structure_relaxed_by_dft": {"cubic_cell_side_angstrom": 10.649, "positions_angstrom": {"O": [[3.889, 0.842, 3.607], [2.423, 7.468, 2.54], [1.107, 7.05, 0.208], [6.64, 2.296, 8.74], [6.597, 9.261, 0.114], [3.433, 1.485, 0.953], [2.123, 0.005, 8.209], [2.276, 10.329, 5.428], [6.364, 8.727, 6.94], [1.956, 10.108, 2.788], [7.388, 3.88, 0.061], [9.465, 7.268, 6.23], [9.473, 1.242, 4.383], [4.817, 2.863, 7.012], [4.242, 5.283, 2.673], [5.538, 6.187, 7.004], [1.376, 1.714, 3.928], [9.495, 5.542, 10.486], [9.44, 5.511, 4.404], [4.444, 1.003, 9.017], [8.811, 2.436, 6.573], [3.437, 3.707, 4.814], [2.447, 1.951, 6.502], [4.656, 7.477, 0.904], [7.188, 6.651, 5.175], [5.773, 4.616, 4.707], [8.917, 4.916, 7.513], [8.645, 8.123, 3.805], [10.497, 0.835, 2.002], [0.139, 8.721, 1.824], [7.798, 7.056, 8.273], [7.718, 1.129, 0.189], [8.369, 10.489, 6.434], [2.747, 4.334, 7.395], [1.244, 4.931, 9.526], [5.883, 0.579, 6.794], [2.052, 2.552, 9.36], [7.078, 6.56, 0.37], [0.141, 0.644, 6.629], [5.455, 7.599, 9.168], [0.266, 5.986, 2.392], [5.67, 0.533, 1.688], [6.069, 8.071, 2.859], [4.565, 6.958, 4.661], [10.45, 6.899, 8.54], [8.407, 5.097, 2.11], [9.121, 2.747, 9.179], [5.009, 2.895, 2.711], [10.254, 3.393, 2.945], [1.476, 10.451, 0.197], [6.689, 9.868, 4.604], [0.36, 3.417, 7.543], [7.87, 9.987, 2.234]], "Si": [[5.72, 6.089, 5.4], [0.236, 6.126, 9.884], [9.786, 4.951, 2.938], [6.282, 7.387, 7.82], [9.172, 6.523, 7.633], [5.437, 1.659, 7.896], [10.529, 1.829, 3.3], [0.972, 7.317, 1.794], [5.998, 7.74, 0.031], [0.805, 10.202, 1.656], [9.366, 1.027, 5.99], [3.389, 3.236, 6.372], [6.988, 10.566, 1.01], [6.822, 10.07, 6.196], [4.468, 1.446, 2.205], [7.301, 8.982, 3.385], [1.616, 3.839, 8.437], [7.702, 2.485, 9.927], [8.056, 5.287, 0.545], [2.382, 0.428, 3.988], [9.415, 3.394, 7.713], [4.603, 4.072, 3.727], [8.725, 6.891, 4.85], [1.74, 0.516, 6.73]], "Ta": [[2.716, 0.912, 9.843], [4.283, 7.15, 2.745]]}}, "run_times": ["a learned potential's quench at 7 K/ps in LAMMPS, 4 melts to a run, 4 runs (400 to 401 atoms): 4,148 to 4,281 s each on 4 vCPUs (AMD EPYC).", "a learned potential's quench of 6 small cells in LAMMPS (79 atoms): 179 s on 4 vCPUs (AMD EPYC).", "r²SCAN relaxation, 6 runs (79 to 82 atoms): 23 to 36 s each on 16 vCPUs (AMD EPYC, Intel Xeon).", "r²SCAN single point, 6 runs (79 to 82 atoms): 5 to 17 s each on 16 vCPUs (AMD EPYC, Intel Xeon).", "HSE06 single point, 6 runs (79 to 82 atoms): 15 to 27 s each on 16 vCPUs (AMD EPYC, Intel Xeon)."]}